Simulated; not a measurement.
{"film": "amorphous In–Zn oxide (In:Zn = 1:1)", "defect": "an added H₂ molecule", "series": "H₂ molecules in amorphous In–Zn oxide (In:Zn = 1:1), from site to site", "method": "Plane-wave PAW DFT in our DFT code, at the one k-point (¼, ¼, ¼) and at the film's own fixed lattice. r²SCAN found the structures, with the middle of a smooth cutoff at 330 eV in the searches and then at 540 eV. HSE06, DD-PBE0 and HISS are single points at those structures, at 510 eV. DD-PBE0 has 1/ε∞ = 0.248 of exact exchange, by the film's calculated ε∞, and HISS is a double range-separated hybrid. An even number of electrons was relaxed without spin, and then tested for a lower magnetic state in r²SCAN, but in the hybrids only at saddles with a narrow gap. \"HSE06, relaxed\" is no single point, but has each structure converged again in HSE06. At each charge DFT relaxed starting structures about the site, and for a full shell that stayed there a learned potential proposed more. The lowest form at the site was taken, which needn't be the lowest in the cell. Where hops were searched, it then settled, step by step, into any lower minimum that it reaches with its electrons kept, either over less than 0.2 eV or, if that minimum is no hop away, by a way no higher than its lowest hop. Values are for the settled form unless they say otherwise. Only intact H₂ was searched, and a split pair may lie lower. Its turning is treated as a harmonic vibration, which is crude in a wide void. A hop moves an O or H by over 1.5 Å to another site, or changes what an H is bonded to. It keeps any trapped electrons at every minimum and saddle on its way, and in r²SCAN has a barrier back of at least 0.15 eV. Its barrier is r²SCAN's highest saddle over the start, with no zero-point energy or correction for images. Where it has several, those within 0.1 eV of that one were tested too, and some lower ones, as where its prefactor is large. Its rate adds the waiting time over any of them that lengthens the wait by a quarter or more in some method. An untested one may still be the slowest. A rate is along that one way, and counts no time in any minimum but the start. A hop's end may fall further. A single hop may be undone, so these aren't the activation energies of diffusion. Climbing-image nudged elastic bands (NEBs) ran towards the likeliest neighbouring minima. A saddle was sought at each hump, and any that converged was relaxed down both sides, until saddles, or NEBs with no hump, joined the two ends, or a few rounds had run. The lowest hops found are given, with each sort of end in turn. Rates are from harmonic transition-state theory with quantum modes and no thermal expansion, times Skodje and Truhlar's tunnelling factor for a parabolic barrier. A prefactor is one saddle's rate divided by exp(−barrier/kT), so it includes the zero-point energy, which the barrier leaves out. Every method's rate has r²SCAN's prefactor, in which any other mode within 15 cm⁻¹ of zero counts as 15. The modes are the whole cell's, at the lower cutoff. Structures and charges are r²SCAN's. In, Ga and Zn count as bonded to O within 2.65, 2.35 and 2.5 Å, and to H within 2.45, 2.2 and 2.25. A bond to O is broken or made if it passes that by 0.15 Å on both sides. Coordinates are in Å from the O, the vacant site, the H or the middle of two H.", "film's_making": "The film is modelled by 7 cubic, periodic and stoichiometric cells of 162 atoms, with no surface and no hydrogen of their own. A learned potential cooled each from a melt, at 10 K/ps from 1,900 to 700 K, at no pressure. 5 more of this film's cells were dropped for beginning to crystallise. r²SCAN relaxed the cells to zero pressure, though a cube keeps a shear stress of about 1 GPa, and aged them: it put a vacancy (neutral, and +2) or a proton at each O, or a hydride beside each metal atom, relaxed, undid that and relaxed again, and kept any form that was over 0.04 eV lower with no O–O or metal–metal bond. A wider search can still find lower ones. A sputtered or ALD film isn't made so, and its structure may differ.", "known_errors": "At 34 sites r²SCAN's search was repeated with twice the effort and another seed. Of their 50 lowest barriers, 37 stayed within 0.05 eV. The rest moved by a median of 24%, and three several-fold, mostly as the defect began in another form. At the full cutoff and with opposite finite differences, 12 hops' r²SCAN prefactors moved by 0.08 of a decade (root mean square; 20%), but the harmonic approximation itself wasn't tested. Converged again in cells eight times as large, in r²SCAN at the lower cutoff, 61 barriers moved by 0.10 eV (root mean square; 12% of their mean), and most where the defect rearranges the film widely. Nine more had saddles whose filled level lay over r²SCAN's conduction edge or within 0.3 eV of it, and at least four of those ionised. Even with their electrons kept at the defect, the nine fell by 25% on average (17% in HSE06 at those structures), and two by over 75%. At the same structures, 31 r²SCAN barriers differed in VASP by 0.05 eV (root mean square; 6%). Against the RPA at the same structures, 36 barriers of defects with H were on average 12% lower in r²SCAN, and 7 to 8% in HSE06 and DD-PBE0, while HISS's scattered by 12%. For 24 of bare vacancies, the root mean square difference was 5% in HSE06 and DD-PBE0, 10% in r²SCAN and 14% in HISS.", "lab_check": "We found no measured barrier or rate that is known to be this defect's, so these values are unchecked. Models of films' anneals and transistors' drift that were built on like calculations have missed their tests against measurements.", "cell": {"atoms": "In36 Zn36 O90", "side_Å": 12.77, "film's_density_g/cm³": 6.32}, "site": "cell 2, site 124, an O that was chosen beside its cell's widest void", "charges": [{"charge": "0", "start": {"hydrogen_is": "H₂", "hydrogen": [{"nearest_O_Å": 2.205, "other_H_Å": 0.752, "Bader_charge_e": 0.04}, {"nearest_O_Å": 2.523, "other_H_Å": 0.752, "Bader_charge_e": -0.07}]}, "search": "33 relaxations at neighbouring places, 24 NEBs and 25 saddles", "hops": [{"hop": "from H₂ to one H on metal and a hydroxyl", "saddles_on_the_way": 1, "H_moves_Å": [0.97, 0.47], "film's_change": {"furthest_move": "Zn by 0.80 Å", "move_over_0.5_Å": "2 Zn", "bonds_broken": "2 Zn–O", "bonds_made": "1 In–O and 2 Zn–O"}, "saddle": {"its_unstable_mode_moves_most": "H", "hydrogen": [{"nearest_O_Å": 1.324, "next_O_Å": 2.65, "between_those_O_Å": 2.95, "nearest_O's_metals": "Zn at 2.05 Å (4 O), In at 2.08 Å (5 O), In at 2.19 Å (6 O)", "its_metals": "Zn at 2.18 Å (4 O)", "other_H_Å": 0.944, "Bader_charge_e": 0.36}, {"nearest_O_Å": 2.268, "its_metals": "Zn at 1.80 Å (4 O)", "other_H_Å": 0.944, "Bader_charge_e": -0.38}], "atoms_within_3.5_Å_of_the_moving_H_xyz": "H 0.00 0.00 0.00; H 0.59 0.38 0.63; O -0.79 -0.52 -0.92; Zn -0.20 -0.14 2.16; Zn 0.71 -1.46 -1.95; O -0.54 -2.05 1.59; In -1.41 1.16 -1.97; In -2.26 -1.47 0.40; O -2.10 0.20 1.89; O 1.79 -2.33 -0.63; Zn 1.38 -2.53 1.27; O 0.12 2.71 -1.79; O -2.32 2.28 -0.30; O -0.43 2.34 2.40; Zn -2.16 2.11 1.59; O 3.11 1.10 -0.90", "imaginary_wavenumber_cm⁻¹": 673}, "end": {"hydrogen_is": "one H on metal and a hydroxyl", "hydrogen": [{"nearest_O_Å": 0.998, "next_O_Å": 2.68, "between_those_O_Å": 2.96, "nearest_O's_metals": "In at 2.12 Å (5 O), Zn at 2.15 Å (4 O), In at 2.29 Å (6 O)", "other_H_Å": 1.581, "Bader_charge_e": 0.56}, {"nearest_O_Å": 2.578, "its_metals": "Zn at 1.66 Å (3 O)", "other_H_Å": 1.581, "Bader_charge_e": -0.46}]}, "end_over_the_start_eV": {"r²SCAN": 0.14, "HSE06": 0.17, "DD-PBE0": 0.17, "HISS": 0.29, "HSE06, relaxed": 0.18}, "barrier_eV": {"r²SCAN": 0.37, "HSE06": 0.45, "DD-PBE0": 0.46, "HISS": 0.62, "HSE06, relaxed": 0.46}, "barrier's_range_across_methods": {"eV": 0.26, "percent_of_their_mean": 54}, "zero-point_change_eV": -0.04, "rates": {"100 °C": {"prefactor_THz": 4.6, "log10_of_the_rate_per_second": {"r²SCAN": 7.7, "HSE06": 6.5, "DD-PBE0": 6.5, "HISS": 4.2, "HSE06, relaxed": 6.4}, "range_in_decades": 3.5, "H's_rate_over_D's": 2.3}, "250 °C": {"prefactor_THz": 2.3, "log10_of_the_rate_per_second": {"r²SCAN": 8.8, "HSE06": 8.0, "DD-PBE0": 8.0, "HISS": 6.4, "HSE06, relaxed": 7.9}, "range_in_decades": 2.5, "H's_rate_over_D's": 2.1}, "400 °C": {"prefactor_THz": 1.5, "log10_of_the_rate_per_second": {"r²SCAN": 9.4, "HSE06": 8.8, "DD-PBE0": 8.8, "HISS": 7.5, "HSE06, relaxed": 8.7}, "range_in_decades": 1.9, "H's_rate_over_D's": 2.0}}}, {"hop": "from H₂ to one H on metal and a hydroxyl", "saddles_on_the_way": 1, "H_moves_Å": [1.03, 1.32], "film's_change": {"furthest_move": "O by 1.03 Å", "move_over_0.5_Å": "2 O and 3 Zn", "bonds_broken": "2 Zn–O", "bonds_made": "1 In–O and 1 Zn–O"}, "saddle": {"its_unstable_mode_moves_most": "H", "hydrogen": [{"nearest_O_Å": 2.309, "its_metals": "Zn at 1.85 Å (4 O)", "other_H_Å": 0.91, "Bader_charge_e": -0.36}, {"nearest_O_Å": 1.4, "next_O_Å": 2.68, "between_those_O_Å": 2.93, "nearest_O's_metals": "Zn at 1.92 Å (4 O), Zn at 2.00 Å (4 O), In at 2.08 Å (6 O)", "other_H_Å": 0.91, "Bader_charge_e": 0.34}], "atoms_within_3.5_Å_of_the_moving_H_xyz": "H 0.00 0.00 0.00; H -0.27 0.76 0.42; O 0.49 -1.17 -0.60; Zn -1.30 0.33 1.90; Zn 0.33 -2.01 1.22; Zn -0.51 -0.99 -2.23; O -1.62 -1.61 1.39; O -2.23 -0.30 -1.46; In 2.52 -0.73 -0.59; O 2.06 1.58 -1.15; O 2.12 -1.22 1.53; O 0.14 0.42 3.18; Zn 0.60 2.41 2.32; In -3.32 -1.06 0.14", "imaginary_wavenumber_cm⁻¹": 574}, "end": {"hydrogen_is": "one H on metal and a hydroxyl", "hydrogen": [{"nearest_O_Å": 2.613, "its_metals": "Zn at 1.71 Å (4 O), Zn at 1.83 Å (4 O)", "other_H_Å": 1.851, "Bader_charge_e": -0.46}, {"nearest_O_Å": 0.978, "next_O_Å": 2.47, "between_those_O_Å": 2.84, "nearest_O's_metals": "Zn at 1.98 Å (4 O), In at 2.12 Å (6 O), Zn at 2.28 Å (4 O)", "other_H_Å": 1.851, "Bader_charge_e": 0.57}]}, "end_over_the_start_eV": {"r²SCAN": 0.02, "HSE06": 0.04, "DD-PBE0": 0.03, "HISS": 0.05, "HSE06, relaxed": 0.03}, "barrier_eV": {"r²SCAN": 0.52, "HSE06": 0.58, "DD-PBE0": 0.58, "HISS": 0.64, "HSE06, relaxed": 0.6}, "barrier's_range_across_methods": {"eV": 0.12, "percent_of_their_mean": 21}, "zero-point_change_eV": 0.0, "rates": {"100 °C": {"prefactor_THz": 1.3, "log10_of_the_rate_per_second": {"r²SCAN": 5.1, "HSE06": 4.3, "DD-PBE0": 4.3, "HISS": 3.4, "HSE06, relaxed": 4.1}, "range_in_decades": 1.7, "H's_rate_over_D's": 2.0}, "250 °C": {"prefactor_THz": 0.86, "log10_of_the_rate_per_second": {"r²SCAN": 6.9, "HSE06": 6.3, "DD-PBE0": 6.3, "HISS": 5.7, "HSE06, relaxed": 6.2}, "range_in_decades": 1.2, "H's_rate_over_D's": 1.9}, "400 °C": {"prefactor_THz": 0.63, "log10_of_the_rate_per_second": {"r²SCAN": 7.9, "HSE06": 7.4, "DD-PBE0": 7.4, "HISS": 7.0, "HSE06, relaxed": 7.3}, "range_in_decades": 0.9, "H's_rate_over_D's": 1.8}}}, {"hop": "H₂ moves to another place", "saddles_on_the_way": 2, "H_moves_Å": [4.43, 5.52], "film's_change": {"furthest_move": "Zn by 0.60 Å", "move_over_0.5_Å": "1 Zn and 1 O", "bonds_broken": "1 Zn–O", "bonds_made": "1 Zn–O"}, "saddle": {"its_unstable_mode_moves_most": "H", "hydrogen": [{"nearest_O_Å": 2.0, "its_metals": "In at 2.38 Å (4 O)", "other_H_Å": 0.742, "Bader_charge_e": 0.02}, {"nearest_O_Å": 2.154, "its_metals": "Zn at 2.04 Å (4 O), In at 2.43 Å (6 O)", "other_H_Å": 0.742, "Bader_charge_e": -0.06}], "atoms_within_3.5_Å_of_the_moving_H_xyz": "H 0.00 0.00 0.00; H 0.08 -0.66 0.34; Zn 1.43 1.31 0.63; O 1.13 1.35 -1.25; O -0.83 -0.95 -1.87; In -0.98 1.23 -1.85; O -1.97 -0.33 1.57; O 1.60 -0.14 1.98; O -0.26 -2.62 0.52; O -0.13 2.36 1.29; In -0.21 -0.59 2.70; In -2.09 -1.84 -0.34; Zn -2.01 1.69 1.35; In 1.32 -2.59 -0.83; O -2.63 1.64 -0.48", "imaginary_wavenumber_cm⁻¹": 303}, "end": {"hydrogen_is": "H₂", "hydrogen": [{"nearest_O_Å": 1.898, "its_metals": "In at 2.22 Å (6 O)", "other_H_Å": 0.746, "Bader_charge_e": 0.05}, {"nearest_O_Å": 2.083, "its_metals": "Zn at 2.14 Å (4 O), In at 2.27 Å (6 O)", "other_H_Å": 0.746, "Bader_charge_e": -0.08}]}, "end_over_the_start_eV": {"r²SCAN": 1.25, "HSE06": 1.23, "DD-PBE0": 1.22, "HISS": 1.17, "HSE06, relaxed": 1.19}, "barrier_eV": {"r²SCAN": 1.71, "HSE06": 1.6, "DD-PBE0": 1.6, "HISS": 1.46, "HSE06, relaxed": 1.61}, "barrier's_range_across_methods": {"eV": 0.25, "percent_of_their_mean": 16}, "zero-point_change_eV": 0.12, "other_saddles_that_slow_it": [{"over_r²SCAN's_highest_eV": {"r²SCAN": -0.1, "HSE06": -0.07, "DD-PBE0": -0.07, "HISS": -0.03}, "imaginary_wavenumber_cm⁻¹": 207, "zero-point_change_eV": 0.12, "prefactor_THz": {"100 °C": 0.0048, "250 °C": 0.0087, "400 °C": 0.011}}], "rates": {"100 °C": {"prefactor_THz": 0.0081, "log10_of_the_rate_per_second": {"r²SCAN": -13.2, "HSE06": -11.8, "DD-PBE0": -11.8, "HISS": -10.0, "HSE06, relaxed": -11.9}, "range_in_decades": 3.1, "H's_rate_over_D's": 1.0}, "250 °C": {"prefactor_THz": 0.014, "log10_of_the_rate_per_second": {"r²SCAN": -6.4, "HSE06": -5.4, "DD-PBE0": -5.4, "HISS": -4.2, "HSE06, relaxed": -5.5}, "range_in_decades": 2.2, "H's_rate_over_D's": 1.2}, "400 °C": {"prefactor_THz": 0.018, "log10_of_the_rate_per_second": {"r²SCAN": -2.6, "HSE06": -1.9, "DD-PBE0": -1.9, "HISS": -1.0, "HSE06, relaxed": -2.0}, "range_in_decades": 1.7, "H's_rate_over_D's": 1.2}}, "notes": ["Its rates, and H's over D's (in r²SCAN), count the other saddle given too, while the barrier and the prefactor beside them are those of r²SCAN's highest alone. A height over it is from single points at both saddles, as the search left them, with spin tested only at a narrow gap. Relaxed HSE06 takes HSE06's."]}]}], "note_on_the_runs": "A run of rough relaxations has up to four, with the time of all and the steps of the longest.", "run_times": ["rough r²SCAN relaxations of a search, in our DFT code, 9 runs (164 atoms): 89 to 654 s each on 8 vCPUs (AMD EPYC).", "rough r²SCAN bands, with their saddles and descents, in our DFT code, 24 runs (164 atoms): 98 to 2,173 s each on 8 vCPUs (AMD EPYC).", "r²SCAN saddle search and single point, in our DFT code, 3 runs (164 atoms): 273 to 295 s each on 8 vCPUs (AMD EPYC).", "single points in HSE06, DD-PBE0, HISS, with the search for lower states, in our DFT code, 6 runs (164 atoms): 39 to 74 s each on one H200.", "HSE06 saddle search and single point, in our DFT code, 3 runs (164 atoms): 31 to 36 s each on one H200.", "r²SCAN relaxation and single point, in our DFT code, 3 runs (164 atoms): 212 to 268 s each on 8 vCPUs (AMD EPYC).", "HSE06 relaxation and single point, in our DFT code, 3 runs (164 atoms): 25 to 37 s each on one H200.", "the whole cell's rough r²SCAN force constants, by finite differences, in our DFT code, 4 runs (164 atoms): 174 to 219 s each on one H200.", "the whole cell's rough r²SCAN force constants, by finite differences, in our DFT code (164 atoms): 177 s on one H100.", "single points in r²SCAN, HSE06, DD-PBE0, HISS, with the search for lower states, in our DFT code, 2 runs (164 atoms): 45 s each on one H100."]}